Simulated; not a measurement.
{"material": "Fm-3m PbSe(111) on C2/c SrGeO₃(10-1)", "family": "junctions of semiconductors and insulators", "design": {"substrate": "SrGeO3", "film": "PbSe", "fit": 1}, "method": "One abrupt interface between two stoichiometric slabs in vacuum, at 0 K, with the film strained to the substrate. Indices are on the axes of each space group's standard setting. Each crystal was relaxed beforehand in r²SCAN+rVV10 in VASP. The learned potential PET-MAD ranked its faces and endings, and with D3 chose the arrangement, and but for magnetic metals and some other magnets set the film's thinning and inner displacements and each slab's far face, which DFT holds as they are. r²SCAN+rVV10 in our DFT code (PAW, 480 eV, dipole correction) relaxed up to 6 Å on each side of the interface, and the same atoms of each slab alone, for up to three pairs of endings. The values are those of the pair with the highest work of separation less the cost of its two cuts, which is the potential's less what the bare slabs gain in DFT. Band edges are those of the unstrained bulk crystals in HSE06, plus any spin–orbit shift, lined up by the atoms' potentials in each slab's middle, and followed to the interface along any field there. The spin–orbit shifts of PbSe are HSE06's own, on that build. They're how far the whole zone's edges move, against the mean potential, when the coupling is turned on. The spin–orbit shifts of SrGeO₃ are from r²SCAN in VASP.", "check_against_measurements": {"summary": "The valence offsets were compared with published measurements on 103 pairs, whatever face was measured, and the conduction offsets on 40, many of them derived from measured gaps. They were 0.91 and 0.93 eV off (root mean square). Half of the valence offsets were within 0.38 eV, but 19 missed by over 1 eV, and the worst by 3.9 eV. Sorted afterwards, those with a face that is said to be made neutral by a partly filled plane, or with a warning of a field, did no better than predicting no change, and those with a gap of over 6 eV were about 1.2 eV off. The work and the dipole are unchecked. About a fifth of the library was added after this comparison: most of its magnets, ordered alloys and semimetals, every crystal of over 24 atoms, and those with Pr, Nd or a noble gas.", "properties": {"valence offset": {"bar": "missed, with a mean error in a change of 0.92 eV, against a bar of 0.35 and 1.76 for predicting no change", "least_change_taken_as_resolved": "0.95 eV"}, "conduction offset": {"bar": "missed, with a mean error in a change of 0.70 eV, against a bar of 0.35 and 1.42 for predicting no change", "least_change_taken_as_resolved": "0.95 eV"}}}, "known_limit": "Our DFT code often warns that a k-mesh, which is shifted off Γ, lacks the crystal's symmetry. For 107 bulk crystals with that warning, the HSE06 gaps were within 0.1 eV of VASP's. Its effect on the slabs is untested.", "warnings": ["Only those faces of SrGeO₃ that have small cells were tried, so it may have one of lower energy.", "Nothing tests how far the two crystals would react in time, or whether this interface could be grown. Other faces, endings or oxygen contents can give very different values."], "caution": "Some of these results are doubtful; see the notes after them.", "substrate": {"formula": "SrGeO3", "space_group": "C2/c", "lattice_lengths_A": [12.496, 7.228, 11.258], "face": "(10-1)", "cells_in_the_ending": 1, "outer_planes_before_relaxing": "O₂, Sr₂Ge₂ at 1.3 Å, O₄ at 1.7 Å, O₂ at 1.9 Å", "on_the_relaxed_bare_face": "each element's outermost atom lies at a depth of 0.0 Å for O, 1.1 Å for Sr and 1.3 Å for Ge", "hse06_gap_eV": 5.26, "r2scan_rvv10_gap_without_spin_orbit_coupling_eV": 4.02, "spin_orbit_coupling_included": true, "bare_ionisation_energy_eV": 8.07, "bare_electron_affinity_eV": 2.81}, "film": {"formula": "PbSe", "space_group": "Fm-3m", "lattice_lengths_A": [6.145, 6.145, 6.145], "face": "(111)", "cells_in_the_ending": 2, "outer_planes_before_relaxing": "Pb, Se₂ at 1.8 Å", "on_the_relaxed_bare_face": "each element's outermost atom lies at a depth of 0.0 Å for Pb and 1.3 Å for Se", "note": "The lattice lengths are the unstrained crystal's, and the bare levels the strained film's.", "hse06_gap_eV": 0.15, "r2scan_rvv10_gap_without_spin_orbit_coupling_eV": 0.57, "spin_orbit_coupling_included": true, "bare_ionisation_energy_eV": 4.02, "bare_electron_affinity_eV": 3.87}, "fit": "6 cells of PbSe(111) on 1 of SrGeO₃(10-1), with [11-2] along [010], in 97.3 Å² and 204 atoms; the film is strained by +3.2% and −4.0% in the plane and +0.8% along its normal", "values": {"valence_offset_eV": 3.78, "conduction_offset_eV": -1.34, "work_of_separation_J_per_m2": 0.42, "shortest_distance_across_A": 2.42, "interface_dipole_eV": -0.27, "alignment": "straddling (type I), with the lower conduction edge in PbSe and the higher valence edge in PbSe"}, "standard_errors": {}, "definitions": {"valence_offset_eV": "The film's valence edge less the substrate's.", "conduction_offset_eV": "The film's conduction edge less the substrate's.", "work_of_separation_J_per_m2": "The energy to part the interface into two relaxed slabs, with the film still strained.", "shortest_distance_across_A": "The shortest distance between an atom of the substrate and one of the film.", "interface_dipole_eV": "How far joining raises the film's levels against the substrate's, from where a common vacuum level puts them."}, "search": ["the learned potential PET-MAD, with D3's dispersion, relaxed 32 placings, and has a work of separation of 0.48 J/m² for this one", "SrGeO₃ ends, before relaxing and in one cell of its face, in O₂, Sr₂Ge₂ at 1.3 Å, O₄ at 1.7 Å, O₂ at 1.9 Å", "PbSe(111) is made neutral by a partly filled outer plane, and ends, before relaxing and in 2 cells of its face, in Pb, Se₂ at 1.8 Å"], "other_endings": [], "bonding": "shortest distance across 2.42 Å (Pb–O, the film's atom first); contacts within 1.17 times their covalent radii and 0.7 Å of both atoms' shortest: Pb–O 1.0 per nm² at 2.42 Å, Se–Sr 3.1 per nm² at 3.36–3.43 Å", "structure": {"cell_A": [[7.228, 0.0, 0.0], [0.0, 13.456, 0.0], [0.0, 0.0, 60.48]], "symbols": "O O Sr Sr Ge Ge O O O O O O Sr Sr Ge Ge O O O O O O O O Ge Ge Sr Sr O O O O Sr Sr Ge Ge O O O O O O Sr Sr Ge Ge O O O O O O O O Ge Ge Sr Sr O O O O Sr Sr Ge Ge O O O O O O Sr Sr Ge Ge O O O O O O O O Ge Ge Sr Sr O O O O Sr Sr Ge Ge O O O O O O Sr Sr Ge Ge O O O O O O O O Ge Ge Sr Sr O O Pb Se Se Pb Pb Se Se Pb Pb Se Se Pb Pb Se Se Pb Pb Se Se Pb Pb Se Se Pb Pb Se Se Pb Pb Se Se Pb Pb Se Se Pb Pb Se Se Pb Pb Se Se Pb Pb Se Se Pb Pb Se Se Pb Pb Se Se Pb Pb Se Se Pb Pb Se Se Pb Pb Se Se Pb Pb Se Se Pb Pb Se Se Pb Pb Se Se Pb Pb Se Se Pb", "substrate_atoms": 120, "positions_from_the_learned_potential_A": [[2.7, 3.59, 7.67], [0.89, 10.3, 7.67], [1.97, 8.47, 8.82], [1.65, 1.73, 8.81], [3.21, 4.61, 8.91], [0.4, 11.33, 8.91], [5.85, 11.42, 9.2], [4.99, 4.68, 9.2], [6.72, 2.32, 9.43], [4.13, 9.05, 9.43], [2.81, 6.24, 9.31], [0.81, 12.97, 9.3], [5.49, 0.27, 10.36], [5.35, 6.99, 10.35], [4.81, 10.39, 10.23], [6.03, 3.67, 10.23], [1.11, 10.46, 10.37], [2.51, 3.73, 10.38], [0.65, 7.8, 10.98], [2.96, 1.07, 10.98], [4.06, 11.61, 11.19], [6.78, 4.89, 11.18], [5.05, 2.77, 11.46], [5.79, 9.5, 11.46], [0.34, 9.39, 11.58], [3.27, 2.66, 11.58], [1.72, 5.7, 11.85], [1.89, 12.43, 11.85], [6.57, 13.26, 12.42], [4.28, 6.53, 12.42], [0.68, 10.19, 13.06], [2.93, 3.46, 13.06], [5.46, 4.34, 13.57], [5.39, 11.07, 13.57], [6.88, 0.68, 13.86], [3.97, 7.41, 13.86], [2.17, 7.32, 14.01], [1.44, 0.59, 14.01], [3.18, 11.9, 14.2], [0.44, 5.17, 14.2], [6.53, 2.29, 14.35], [4.32, 9.01, 14.35], [1.81, 9.78, 15.17], [1.81, 3.05, 15.17], [1.12, 6.41, 15.17], [2.49, 13.14, 15.17], [4.71, 6.41, 15.17], [6.13, 13.14, 15.17], [4.32, 3.81, 15.98], [6.53, 10.54, 15.98], [0.44, 7.65, 16.13], [3.18, 0.93, 16.13], [1.44, 12.23, 16.32], [2.17, 5.51, 16.32], [3.97, 5.41, 16.47], [6.88, 12.14, 16.47], [5.39, 1.76, 16.77], [5.46, 8.48, 16.77], [2.94, 9.33, 17.3], [0.68, 2.6, 17.3], [4.29, 6.31, 17.9], [6.55, 13.04, 17.9], [1.84, 0.43, 18.44], [1.77, 7.16, 18.44], [3.26, 10.23, 18.73], [0.35, 3.5, 18.73], [5.79, 3.41, 18.89], [5.06, 10.14, 18.89], [6.79, 7.99, 19.08], [4.05, 1.26, 19.08], [2.91, 11.83, 19.23], [0.7, 5.1, 19.23], [5.42, 5.87, 20.04], [5.42, 12.59, 20.04], [4.74, 2.5, 20.04], [6.11, 9.23, 20.04], [1.1, 2.5, 20.04], [2.52, 9.23, 20.04], [0.7, 13.36, 20.85], [2.91, 6.63, 20.85], [4.05, 3.74, 21.0], [6.79, 10.47, 21.0], [5.06, 8.32, 21.19], [5.79, 1.6, 21.19], [0.35, 1.5, 21.34], [3.26, 8.23, 21.34], [1.77, 11.3, 21.64], [1.84, 4.57, 21.64], [6.5, 5.45, 22.22], [4.32, 12.22, 22.23], [0.65, 2.37, 22.81], [2.96, 9.11, 22.8], [5.5, 9.92, 23.31], [5.34, 3.18, 23.3], [6.84, 6.25, 23.69], [4.0, 13.0, 23.72], [2.2, 12.9, 23.84], [1.41, 6.16, 23.78], [3.2, 4.05, 23.91], [0.42, 10.78, 23.94], [6.54, 7.82, 24.34], [4.3, 1.12, 24.38], [1.75, 1.87, 24.83], [1.85, 8.6, 24.8], [1.13, 11.96, 24.95], [2.49, 5.25, 24.9], [4.76, 11.88, 24.9], [6.1, 5.13, 24.9], [4.4, 9.37, 25.93], [6.52, 2.65, 26.06], [0.47, 13.22, 25.91], [3.16, 6.55, 25.8], [1.48, 4.19, 25.92], [2.16, 10.88, 25.95], [3.95, 10.99, 26.24], [6.95, 4.3, 26.26], [5.23, 7.26, 26.64], [5.59, 0.51, 26.77], [4.09, 12.1, 27.53], [6.78, 5.46, 27.52], [7.2, 0.66, 52.81], [2.29, 0.66, 51.36], [5.98, 2.9, 51.45], [4.83, 0.66, 49.49], [1.24, 2.91, 49.7], [0.0, 0.66, 47.76], [3.69, 2.91, 47.81], [2.55, 0.66, 46.01], [6.16, 2.91, 46.01], [4.96, 0.66, 44.22], [1.34, 2.91, 44.22], [0.14, 0.66, 42.43], [3.75, 2.91, 42.43], [2.55, 0.66, 40.64], [6.16, 2.91, 40.64], [4.96, 0.66, 38.85], [1.34, 2.91, 38.85], [0.14, 0.66, 37.06], [3.75, 2.91, 37.06], [2.55, 0.66, 35.28], [6.16, 2.91, 35.28], [5.04, 0.7, 33.54], [1.46, 2.99, 33.52], [0.26, 0.6, 31.67], [3.94, 2.86, 31.89], [2.88, 0.72, 30.06], [6.37, 2.72, 29.88], [1.58, 2.8, 28.65], [7.2, 5.15, 52.81], [2.29, 5.15, 51.36], [5.98, 7.39, 51.45], [4.83, 5.15, 49.49], [1.24, 7.39, 49.7], [0.0, 5.15, 47.76], [3.69, 7.39, 47.81], [2.55, 5.15, 46.01], [6.16, 7.39, 46.01], [4.96, 5.15, 44.22], [1.34, 7.39, 44.22], [0.14, 5.15, 42.43], [3.75, 7.39, 42.43], [2.55, 5.15, 40.64], [6.16, 7.39, 40.64], [4.96, 5.15, 38.85], [1.34, 7.39, 38.85], [0.14, 5.15, 37.06], [3.75, 7.39, 37.06], [2.55, 5.15, 35.28], [6.16, 7.39, 35.28], [5.05, 5.19, 33.52], [1.42, 7.33, 33.5], [0.16, 5.14, 31.6], [3.85, 7.47, 31.77], [2.72, 5.1, 29.85], [6.3, 7.54, 29.91], [1.27, 6.95, 28.36], [7.2, 9.63, 52.81], [2.29, 9.64, 51.36], [5.98, 11.87, 51.45], [4.83, 9.63, 49.49], [1.24, 11.88, 49.7], [0.0, 9.63, 47.76], [3.69, 11.88, 47.81], [2.55, 9.63, 46.01], [6.16, 11.88, 46.01], [4.96, 9.63, 44.22], [1.34, 11.88, 44.22], [0.14, 9.63, 42.43], [3.75, 11.88, 42.43], [2.55, 9.63, 40.64], [6.16, 11.88, 40.64], [4.96, 9.63, 38.85], [1.34, 11.88, 38.85], [0.14, 9.63, 37.06], [3.75, 11.88, 37.06], [2.55, 9.63, 35.28], [6.16, 11.88, 35.28], [5.04, 9.59, 33.51], [1.45, 11.87, 33.63], [0.31, 9.7, 31.51], [4.01, 11.74, 31.67], [2.79, 9.61, 29.85], [6.4, 11.97, 30.0], [1.83, 11.97, 28.54]], "relaxed_positions_A": [[2.7, 3.59, 7.67], [0.89, 10.3, 7.67], [1.97, 8.47, 8.82], [1.65, 1.73, 8.81], [3.21, 4.61, 8.91], [0.4, 11.33, 8.91], [5.85, 11.42, 9.2], [4.99, 4.68, 9.2], [6.72, 2.32, 9.43], [4.13, 9.05, 9.43], [2.81, 6.24, 9.31], [0.81, 12.97, 9.3], [5.49, 0.27, 10.36], [5.35, 6.99, 10.35], [4.81, 10.39, 10.23], [6.03, 3.67, 10.23], [1.11, 10.46, 10.37], [2.51, 3.73, 10.38], [0.65, 7.8, 10.98], [2.96, 1.07, 10.98], [4.06, 11.61, 11.19], [6.78, 4.89, 11.18], [5.05, 2.77, 11.46], [5.79, 9.5, 11.46], [0.34, 9.39, 11.58], [3.27, 2.66, 11.58], [1.72, 5.7, 11.85], [1.89, 12.43, 11.85], [6.57, 13.26, 12.42], [4.28, 6.53, 12.42], [0.68, 10.19, 13.06], [2.93, 3.46, 13.06], [5.46, 4.34, 13.57], [5.39, 11.07, 13.57], [6.88, 0.68, 13.86], [3.97, 7.41, 13.86], [2.17, 7.32, 14.01], [1.44, 0.59, 14.01], [3.18, 11.9, 14.2], [0.44, 5.17, 14.2], [6.53, 2.29, 14.35], [4.32, 9.01, 14.35], [1.81, 9.78, 15.17], [1.81, 3.05, 15.17], [1.12, 6.41, 15.17], [2.49, 13.14, 15.17], [4.71, 6.41, 15.17], [6.13, 13.14, 15.17], [4.32, 3.81, 15.98], [6.53, 10.54, 15.98], [0.44, 7.65, 16.13], [3.18, 0.93, 16.13], [1.44, 12.23, 16.32], [2.17, 5.51, 16.32], [3.97, 5.41, 16.47], [6.88, 12.14, 16.47], [5.39, 1.76, 16.77], [5.46, 8.48, 16.77], [2.94, 9.33, 17.3], [0.68, 2.6, 17.3], [4.29, 6.31, 17.9], [6.55, 13.04, 17.9], [1.84, 0.43, 18.44], [1.77, 7.16, 18.44], [3.26, 10.23, 18.73], [0.35, 3.5, 18.73], [5.79, 3.41, 18.89], [5.06, 10.14, 18.89], [6.79, 7.99, 19.08], [4.05, 1.26, 19.08], [2.91, 11.83, 19.23], [0.7, 5.1, 19.23], [5.42, 5.87, 20.04], [5.42, 12.59, 20.04], [4.74, 2.5, 20.04], [6.11, 9.23, 20.04], [1.1, 2.5, 20.04], [2.52, 9.23, 20.04], [0.7, 13.36, 20.85], [2.91, 6.63, 20.85], [4.05, 3.74, 21.0], [6.79, 10.47, 21.0], [5.06, 8.32, 21.19], [5.79, 1.6, 21.19], [0.35, 1.5, 21.34], [3.26, 8.23, 21.34], [1.77, 11.3, 21.64], [1.84, 4.57, 21.64], [6.51, 5.47, 22.19], [4.21, 12.23, 22.11], [0.66, 2.38, 22.79], [2.94, 9.11, 22.79], [5.48, 9.9, 23.34], [5.34, 3.17, 23.33], [6.84, 6.24, 23.68], [3.92, 13.03, 23.61], [2.12, 12.88, 23.81], [1.4, 6.19, 23.76], [3.2, 4.1, 23.85], [0.4, 10.75, 23.99], [6.52, 7.81, 24.33], [4.16, 1.19, 24.13], [1.76, 1.86, 24.84], [1.83, 8.62, 24.83], [1.11, 11.97, 24.97], [2.5, 5.28, 24.87], [4.71, 11.89, 24.73], [6.12, 5.1, 24.87], [4.47, 9.43, 25.86], [6.51, 2.64, 26.08], [0.45, 13.22, 25.96], [3.19, 6.58, 25.74], [1.48, 4.21, 25.88], [2.2, 10.91, 25.94], [4.01, 11.06, 26.15], [6.95, 4.3, 26.26], [5.24, 7.3, 26.65], [5.8, 0.57, 27.31], [4.19, 12.17, 27.43], [6.8, 5.49, 27.48], [7.34, 0.7, 52.73], [2.43, 0.7, 51.28], [6.12, 2.94, 51.37], [4.96, 0.7, 49.41], [1.38, 2.94, 49.62], [0.14, 0.7, 47.68], [3.83, 2.94, 47.73], [2.68, 0.7, 45.93], [6.3, 2.94, 45.93], [5.09, 0.7, 44.14], [1.48, 2.94, 44.14], [0.27, 0.7, 42.35], [3.89, 2.94, 42.35], [2.68, 0.7, 40.56], [6.3, 2.94, 40.56], [5.09, 0.7, 38.77], [1.48, 2.94, 38.77], [0.27, 0.7, 36.99], [3.89, 2.94, 36.99], [2.68, 0.7, 35.2], [6.3, 2.94, 35.2], [5.2, 0.72, 33.42], [1.59, 3.02, 33.41], [0.4, 0.62, 31.61], [4.07, 2.9, 31.82], [3.12, 0.77, 29.94], [6.54, 2.72, 29.78], [1.77, 2.83, 28.56], [7.34, 5.18, 52.73], [2.43, 5.18, 51.28], [6.12, 7.42, 51.37], [4.96, 5.18, 49.41], [1.38, 7.43, 49.62], [0.14, 5.18, 47.68], [3.83, 7.43, 47.73], [2.68, 5.18, 45.93], [6.3, 7.43, 45.93], [5.09, 5.18, 44.14], [1.48, 7.43, 44.14], [0.27, 5.18, 42.35], [3.89, 7.43, 42.35], [2.68, 5.18, 40.56], [6.3, 7.43, 40.56], [5.09, 5.18, 38.77], [1.48, 7.43, 38.77], [0.27, 5.18, 36.99], [3.89, 7.43, 36.99], [2.68, 5.18, 35.2], [6.3, 7.43, 35.2], [5.19, 5.23, 33.41], [1.53, 7.37, 33.38], [0.31, 5.19, 31.56], [3.97, 7.49, 31.72], [2.88, 5.16, 29.72], [6.39, 7.57, 29.87], [1.32, 6.97, 28.28], [7.34, 9.67, 52.73], [2.43, 9.67, 51.28], [6.12, 11.91, 51.37], [4.96, 9.67, 49.41], [1.38, 11.91, 49.62], [0.14, 9.67, 47.68], [3.83, 11.91, 47.73], [2.68, 9.67, 45.93], [6.3, 11.91, 45.93], [5.09, 9.67, 44.14], [1.48, 11.91, 44.14], [0.27, 9.67, 42.35], [3.89, 11.91, 42.35], [2.68, 9.67, 40.56], [6.3, 11.91, 40.56], [5.09, 9.67, 38.77], [1.48, 11.91, 38.77], [0.27, 9.67, 36.99], [3.89, 11.91, 36.99], [2.68, 9.67, 35.2], [6.3, 11.91, 35.2], [5.18, 9.63, 33.41], [1.61, 11.9, 33.51], [0.43, 9.72, 31.45], [4.11, 11.76, 31.63], [2.91, 9.62, 29.74], [6.51, 12.0, 29.91], [1.95, 12.0, 28.5]], "largest_force_eV_per_A": 0.047}, "notes_on_the_results": {"warnings": ["PbSe's bare levels, and so the dipole, are those of its partly filled plane, and may be far from a real surface's. So may the line-up, where the crystals hardly bond.", "Spin–orbit coupling may close or invert PbSe's gap, so its edges may be out by a few tenths of an eV.", "The comparison with measurements had no search of the whole zone, and took every spin–orbit shift from r²SCAN, so it doesn't test how the edges of PbSe are found here."]}, "run_times": ["structure search with the learned potential PET-MAD and D3 (204 atoms): 691 s on 16 vCPUs (AMD EPYC).", "r²SCAN+rVV10 potentials and edges of a bulk crystal in our DFT code, 2 runs (2 to 30 atoms): 4 to 19 s each on 16 vCPUs (AMD EPYC).", "HSE06 band edges of a bulk crystal in our DFT code (30 atoms): 25 s on 60 vCPUs (Intel Xeon).", "HSE06 band edges of a bulk crystal in our DFT code (2 atoms): 6 s on 16 vCPUs (AMD EPYC).", "r²SCAN+rVV10 relaxation of a slab in our DFT code, 3 runs (84 to 204 atoms): 173 to 2,270 s each on 16 vCPUs (Intel Xeon).", "r²SCAN+rVV10 single point of a slab in our DFT code (204 atoms): 570 s on 60 vCPUs (Intel Xeon).", "r²SCAN+rVV10 single point of a slab in our DFT code, 2 runs (84 to 120 atoms): 138 to 162 s each on 16 vCPUs (Intel Xeon).", "HSE06 band edges of SrGeO₃, at listed points and over the zone, in our DFT code (30 atoms): 22 s on 16 vCPUs (AMD EPYC).", "HSE06 band edges of PbSe, at listed points and over the zone, in our DFT code (2 atoms): 9 s on 16 vCPUs (Intel Xeon).", "HSE06 band edges of PbSe over the zone, without and with spin–orbit coupling, each started from r²SCAN, in our DFT code (2 atoms): 41 s on 16 vCPUs (Intel Xeon)."]}